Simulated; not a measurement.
{"what": "One Ar atom of 50 eV hits Si(100)-(2×1), with one F on each dimer atom, at 75° from the normal, as an ion from a plasma would", "aimed_at": "point 1 of an evenly scattered sequence, travelling at 198° from the x axis", "series": "Other records change one of the energy, the projectile, the angle, the aim and the surface.", "method": "Born–Oppenheimer dynamics on r²SCAN forces from plane-wave PAW DFT in VASP, at a cutoff of 400 eV, with the PAW files Si_GW, H_GW, F_GW_new and Ar_GW, the Γ point, Gaussian smearing of 0.08 eV and no dipole correction. Our script moved the atoms by velocity Verlet, with a varying time step. The slab was relaxed in r²SCAN, to forces of 0.02 eV/Å, and starts at rest, with no thermal or zero-point motion. The Ar arrives as a neutral atom with 50 eV far from the surface, and stands for an ion that has been neutralised on its way in. The atoms at the slab's back are on weak springs, with friction and a mass of at least 16 daltons, so that they take up the shock as a deep solid would. Atoms over 6.1 Å to the side of the first contact have a weaker friction, which takes up what would have spread sideways, unless the projectile has touched them or they're off their sites. Spin-polarised states are tried as atoms come loose. They're also tried every 70 steps while a bond is broken. If a trial's state is lower, and the atom or group that gains the moment is loose, that gets the difference back as motion, having been pulled back by too high a state. Otherwise the difference is lost. Whatever comes clear of the slab is taken out of the cell, and its energy is corrected for the rest of its way by calculating it and the slab apart. The run ends 60 fs after the last atom had 1 eV or was on its way out, or at a limit of time or steps. It goes on for up to 510 fs after the hardest collision while a halogen, or a projectile heavier than He, is driven in and most of the energy is potential, since it may then rebound. If a bond has changed, an atom other than H is over 2 Å from its place, or the slab has gained or lost an atom, it's then relaxed with its back held, which is a sudden quench. In the energy's account and the table of steps, what can't get away counts as it was when taken out.", "surface": "The slab was cut from the bulk crystal, with 7 atomic layers and an H-capped back. The lowest 2 layers and their H are held. For this impact it was repeated sideways, to 2 times the area and thickened by 2.7 Å of its crystal. The cell is Si₁₄₄F₁₆H₃₂, over 236 Å², and 13.2 Å thick. Here only 64 atoms count as its back, and the rest are free.", "known_errors": "This is one trajectory, and no yield or mean. The first collision changes smoothly with the aim and the energy, but what leaves and what damage stays can change wholly with a shift of a few tenths of an Å, as a real surface's vibrations would bring. The surface is undamaged, where one under a plasma is soon disordered. The electrons stay in their ground state, so an ion's neutralisation energy and any heating of the electrons are left out. Along the part of its path that lies no more than 1 Å outside the slab, Lindhard and Scharff's formula puts the projectile's loss to them at 0.2 eV (under 1% of its energy), which is only a rough guide for so slow an atom. The usual cells' sizes and frictions were tested with the learned potential NEP89 and a ZBL repulsion, on 780 impacts of Ar at 25 to 75 eV on 13 surfaces, against cells of about 800 to 1,500 atoms, which for the amorphous ones were wider but no deeper. The projectile's fate was the same in 97%, and the energy that it kept differed by a mean 0.4% of the impact's. Where either cell lost an atom off its top, both lost as many in about 70%. The counts of broken bonds differed by 28% of their mean. This sort of impact hasn't been checked against measurements.", "doubts": ["Some of these results are doubtful; see the notes after them."], "depths": "Depths count down from the host's top, which is the highest atom of its own elements in the slab at rest, outside any loose molecule, and are negative above that. Bonds are judged by distance.", "first_atoms_near_the_line_of_flight_in_r²SCAN": [{"atom": "F", "depth_Å": -1.52, "off_the_line_by_Å": 0.63, "bonded_to": "1 Si", "its_shortest_bond_Å": 1.61, "Bader_charge_e": -0.84}, {"atom": "F", "depth_Å": -1.52, "off_the_line_by_Å": 1.83, "bonded_to": "1 Si", "its_shortest_bond_Å": 1.61, "Bader_charge_e": -0.84}, {"atom": "Si", "depth_Å": 0.0, "off_the_line_by_Å": 1.76, "bonded_to": "3 Si and 1 F", "its_shortest_bond_Å": 1.61, "Bader_charge_e": 0.89}, {"atom": "Si", "depth_Å": 0.0, "off_the_line_by_Å": 1.2, "bonded_to": "3 Si and 1 F", "its_shortest_bond_Å": 1.61, "Bader_charge_e": 0.87}], "outcome_in_r²SCAN": "The Ar is reflected, and keeps 22.31 eV (44.6% of its energy). Knocked clear, but skimming along the surface, with its fate open: SiF. Once relaxed, atoms of the slab that have moved by over 1 Å: 2 F (the deepest began 1.5 Å above the host's top). The furthest move is 10.63 Å. Bonds between its remaining atoms that are broken: 1 Si–F and 1 Si–Si. New ones: 2 Si–F (1.77 Å).", "the_trajectory_in_r²SCAN": {"fs": 572, "steps": 291, "the_projectile's_greatest_depth_Å": -2.5, "its_closest_approaches_Å": {"F": 1.41, "Si": 2.69}, "falls_to_a_lower_electronic_state": ["0.07 eV at 180 fs"], "what_came_clear": [{"what": "Ar", "through": "the top", "clear_after_fs": 146, "kinetic_energy_far_away_eV": 22.31, "degrees_from_the_normal": 67, "turned_by_degrees": 38, "cost_of_the_rest_of_its_way_when_taken_out_eV": 0.01}, {"what": "SiF", "through": "the top", "clear_after_fs": 347, "from_depths_Å": [0.0, -1.5], "lacks_along_the_normal_to_get_away_eV": 0.23, "kinetic_energy_sideways_eV": 0.7, "cost_of_the_rest_of_its_way_when_taken_out_eV": 0.25, "kinetic_energy_of_spinning_and_vibrating_then_eV": 0.95}], "greatest_kinetic_energy_of_one_of_the_slab's_atoms_eV": {"Si": {"in_the_trajectory": 9.49, "from_a_head-on_collision_of_two_free_atoms": 48.48}, "F": {"in_the_trajectory": 20.49, "from_a_head-on_collision_of_two_free_atoms": 43.68}}, "where_the_energy_is_at_the_end_eV": {"the_motion_of_all_that_left": 23.97, "the_motion_of_all_that_stayed": 4.65, "potential_energy": 12.54, "taken_up_by_friction": 9.04, "lost_in_changes_of_electronic_state": 0.07, "lost_by_the_total's_error": -0.27}, "some_steps": {"columns": ["fs", "the projectile's depth, Å", "its kinetic energy, eV", "its nearest atom, Å", "the slab's kinetic energy, eV", "the potential energy, eV"], "rows": [[0.8, -4.7, 50.01, "F 3.28", 0.0, -0.01], [5.0, -4.53, 50.0, "F 3.04", 0.0, 0.01], [9.2, -4.37, 50.0, "F 2.92", 0.0, 0.02], [13.4, -4.2, 50.02, "F 2.95", 0.0, 0.01], [17.6, -4.03, 50.06, "F 3.12", 0.0, -0.01], [21.7, -3.86, 50.08, "F 3.27", 0.0, -0.02], [25.9, -3.7, 50.08, "F 3.02", 0.0, 0.0], [30.1, -3.53, 50.07, "F 2.90", 0.0, 0.03], [51.1, -2.74, 49.37, "F 2.27", 0.08, 0.74], [60.0, -2.5, 30.44, "F 1.41", 6.17, 13.64], [72.9, -2.84, 22.35, "F 2.56", 24.4, 3.47], [111.2, -4.36, 22.31, "F 3.28", 13.38, 14.37], [142.5, -5.62, 22.32, "Si 4.08", 11.21, 16.31], [183.2, null, null, null, 8.98, 18.14], [556.9, null, null, null, 4.17, 13.29]]}}, "the_hardest_collision": {"about": "The step with the greatest force on the projectile, before anything had left. Its potential energy counts from the slab at rest and the projectile far away, and is a single point in each method on r²SCAN's structures. ", "fs": 60.0, "depth_Å": -2.5, "nearest_atom": "F", "distance_Å": 1.41, "r²SCAN_force_eV_per_Å": 37.3, "the_projectile's_kinetic_energy_eV": 30.44, "potential_energy_eV": {"r²SCAN": 13.64, "r²SCAN+rVV10": 13.52, "PBEsol": 12.91, "RPBE": 13.84, "HSE06": 13.71}, "the_methods'_spread": "0.93 eV, which is 2% of the impact's energy"}, "afterwards": {"about": "The slab was relaxed in r²SCAN to forces of 0.05 eV/Å, which can leave a few tenths of an eV of strain. The lasting energy is that of this slab, and of each atom or group that was taken out, relaxed and at rest, over the untouched slab's and the free projectile's. The other methods' are single points on r²SCAN's structures. One k-point couples the damage to its periodic images, so each method's value includes +0.42 eV, by which a shifted 2×2 mesh changes r²SCAN's on the same structures. Each atom's places are those of its periodic image that began nearest the first contact, which needn't be the one that was pushed.", "lasting_energy_eV (negative is downhill)": {"r²SCAN+rVV10": 8.98, "PBEsol": 8.64, "RPBE": 8.1}, "methods_on_its_sign": "they agree", "starting_places_with_no_like_atom_within_1_Å": "1 Si and 3 F", "net_moment_before_and_after_μB": [0.0, 1.0], "the_furthest_moves_of_over_1_Å": ["F from -4.72 -1.60 1.52 to -13.31 -3.87 -4.31", "F from -9.91 -1.85 1.51 to -10.84 -0.92 0.98"]}, "starting_structure": {"about": "36 atoms at and beneath the first contact, relaxed in r²SCAN. All places are in Cartesian Å, with x and y from the aim, and z from the host's top. The line of flight crosses x = y = 0 at z = 3.50.", "cell": [[10.872, 10.872, 0.0], [-10.872, 10.872, 0.0], [0.0, 0.0, 27.2]], "r²SCAN_gap_on_these_k-points_eV": 1.16, "atoms": ["F -4.72 -1.60 1.52", "F -2.00 1.12 1.52", "F -7.44 -4.32 1.52", "F -1.75 -4.56 1.51", "F 0.96 -1.85 1.51", "F -7.19 0.87 1.51", "F -4.47 3.59 1.51", "Si -5.09 -1.22 0.00", "Si -2.38 1.50 0.00", "Si -6.80 0.49 0.00", "Si -1.37 -4.94 0.00", "Si -4.09 3.21 0.00", "Si 1.35 -2.23 0.00", "Si -7.81 -3.94 0.00", "Si -3.29 -0.31 -1.19", "Si -6.00 -3.03 -1.19", "Si -0.57 2.41 -1.19", "Si -0.45 -3.14 -1.20", "Si -5.89 2.30 -1.20", "Si -3.17 -5.86 -1.20", "Si 2.26 -0.42 -1.20", "Si -8.61 -0.42 -1.20", "Si -3.17 5.02 -1.20", "Si -1.87 -1.72 -2.46", "Si -4.59 -4.44 -2.46", "Si 0.85 1.00 -2.46", "Si -4.59 0.99 -2.67", "Si -7.30 -1.73 -2.67", "Si -1.87 3.71 -2.67", "Si 0.85 -4.44 -2.67", "Si -3.23 -3.08 -3.85", "Si -0.51 -0.37 -3.85", "Si -5.94 -0.37 -4.00", "Si -3.23 2.35 -4.00", "Si -4.56 -1.75 -5.28", "Si -1.84 0.97 -5.28"]}, "notes_on_the_results": {"doubts": ["The SiF that was too slow to get away along the normal was taken out all the same, so the slab afterwards lacks it."]}, "run_times": ["r²SCAN relaxation in VASP (192 atoms): 1,748 s on 32 vCPUs (AMD EPYC).", "single points of a free atom or molecule in VASP, in several spin states (r²SCAN), 2 runs (1 to 2 atoms): 32 to 98 s each on 16 vCPUs (AMD EPYC, Intel Xeon).", "a leg of a r²SCAN trajectory in VASP, 11 runs (193 atoms): 1,993 to 9,887 s each on 32 vCPUs (AMD EPYC, Intel Xeon).", "single points in VASP (r²SCAN, r²SCAN+rVV10, PBEsol, RPBE), 3 runs (190 to 193 atoms): 603 to 1,222 s each on 32 vCPUs (AMD EPYC, Intel Xeon).", "single points of a free atom or molecule in VASP, in several spin states (r²SCAN, r²SCAN+rVV10, PBEsol, RPBE), 2 runs (1 to 2 atoms): 54 to 99 s each on 16 vCPUs (AMD EPYC, Intel Xeon).", "r²SCAN relaxation in VASP, after an impact (190 atoms): 4,772 s on 32 vCPUs (AMD EPYC).", "r²SCAN relaxation in VASP, after an impact (2 atoms): 216 s on 4 vCPUs (AMD EPYC).", "single point in VASP (r²SCAN), 2 runs (190 to 192 atoms): 1,005 to 2,637 s each on 32 vCPUs (AMD EPYC).", "r²SCAN single point in VASP, with Bader's charges by critic2 (192 atoms): 302 s on 32 vCPUs (Intel Xeon).", "single points in VASP (r²SCAN, HSE06), 2 runs (192 to 193 atoms): 2,060 to 2,897 s each on 32 vCPUs (AMD EPYC).", "single points of a free atom or molecule in VASP, in several spin states (r²SCAN, HSE06) (1 atoms): 52 s on 16 vCPUs (AMD EPYC)."]}